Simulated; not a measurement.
{"property": "binding of a point defect to a dislocation", "host": "Nb", "host_structure": "bcc", "dislocation": "1/2⟨111⟩ edge dislocation", "burgers_vector": "1/2⟨111⟩, 2.83 Å long", "line": "⟨112⟩", "glide_plane": "{110}", "defect": "Co in place of Nb", "series": ["Substitutes for Nb, and its vacancy, at the 1/2⟨111⟩ edge dislocation in Nb, by defect", "Co in place of Nb at the dislocations of Nb, by dislocation", "Substitutional Co at the 1/2⟨111⟩ edge dislocation in bcc elements, by host"], "definition": "The defect's energy in the perfect crystal less that at its best place found at the core, each over the same cell without it, so that a positive value means attraction. The defect is defined by the atoms added and removed, and may take any shape.", "cell": "A periodic cell of 414 atoms, 8.0 Å long along the line, has two straight dislocations of opposite sign. Each lies 20 Å from the nearest other, and the cell was strained to cancel its mean normal stresses across the line, which leaves shear stresses of up to 0.2 GPa. One dislocation takes the defect.", "method": "Plane-wave PAW DFT in our DFT code, at 0 K, with no vibrations or spin–orbit coupling. Every run has a cutoff of 330 eV (the middle of its fade, and below the program's default for many elements) and Gaussian smearing of 0.25 eV. PBEsol relaxed the structures, at its own lattice. The values in r²SCAN and RPBE are single points on those, scaled to each one's own volume. Each supercell's energy follows our DFT code's search for lower electronic states, magnetic ones included. The reference is a perfect supercell of 216 atoms with the same length along the line. Forces are under 0.02 eV/Å, with the atoms over 11 Å across the line from the defect held, on a 1×1×2 k-mesh that is shifted by a quarter step. Half-shifted meshes of 2×2×8 and 3×3×8 in the two cells, run from the same moments with no new search, change PBEsol's binding by +0.03 eV, which is added to each method's value. They also decide between places within 0.08 eV.", "search": "At the core the learned potential PET-OMat made 47 relaxations, from unlike sites and from random leaps. DFT relaxed 6 structures: the lowest of those and some sites picked for their strain or bonding. The perfect crystal was searched likewise, with 1 in DFT.", "known_errors": "This kind of calculation narrowly missed its check against measurements. r²SCAN gave 9 of 13 bindings within a factor of 1.5 (median error 18%), while H in Al, N in Fe, O in Ta and Ag in Al were 36 to 70% too weak. Differences between like cases had 13 of 16 signs right, but a median error of 53%, where 50% was allowed. That covers only the hosts Al, Fe, Ni, Cu, Ag, Ta and W. In a test with embedded-atom potentials, this cell bound a vacancy 8% more strongly in W and 2% more strongly in Fe than a cell over twice as wide. In 5 DFT repeats, a line at least half as long again changed the binding by 0.015 eV (3%) on average. In 11 random cases, a search twice as wide and from another seed changed none by over 0.03 eV (3%). On nine bindings in Al, Cu, Mo and W, eight of them in smaller cells, r²SCAN in VASP differed by 0.012 eV (2%) on average, and by at most 0.035 eV (9%). On 27 in Al, Nb and Ta it differed by 0.029 eV (4%) on average, and most for Fe, whose moments differed too: by 0.12 eV (14%) in Ta, and by 0.23 eV in Nb, where our DFT code found no binding. In 58 tests of r²SCAN, PBEsol and RPBE on small cells, these settings gave forces within 0.5% of those at 600 eV with the default cores.", "binding_energy_eV": {"PBEsol": 0.71, "r²SCAN": 0.56, "RPBE": 0.65}, "agreement": "All find attraction. They span 0.15 eV, or 23% of their mean size.", "by_place": {"about": "PBEsol's binding at each unlike place that it relaxed, on the relaxations' mesh, plus the finer meshes' change of the best place's binding. So the other rows can be 0.1 eV off.", "columns": ["x from the core's middle (Å)", "y", "the clean site's volume (% over the crystal's)", "nearest atoms", "binding (eV)"], "rows": [[-0.1, -0.9, -3.1, "8 Nb at 2.42–2.94 Å", 0.71], [0.8, -0.9, -3.5, "8 Nb at 2.42–2.97 Å", 0.68], [-1.0, -0.9, -3.5, "8 Nb at 2.42–2.98 Å", 0.67], [-1.9, -0.8, -3.3, "8 Nb at 2.42–3.01 Å", 0.58], [13.4, 0.0, 0.1, "14 Nb at 2.75–3.27 Å", -0.04, "between the dislocations"], [0.4, 2.0, 12.2, "8 Nb at 2.53–3.14 Å", -0.54]]}, "structures_in_PBEsol": {"about": "Of the main states. Atoms are given in Å from the guest, with z along the line, and at the core y normal to {110}. The crystal's nearest neighbours are 2.83 Å apart. A Löwdin charge depends on its basis, and suits only a comparison of the two places.", "clean_core": {"atoms_unlike_the_crystal's_by_common_neighbour_analysis_in_8.02_ang_of_line": {"other": 13}}, "at_the_core": {"ang_from_the_core's_middle": 0.9, "side": "the extra half-plane's (compressed)", "clean_site's_Voronoi_volume_percent_over_the_crystal's": -3.1, "nearest_atoms": "8 Nb at 2.42–2.94 Å", "ang_off_its_site": 0.25, "host_atoms_that_moved_over_0.3_bonds": 0, "Lowdin_charge_e": 0.38, "moment_added_to_the_cell_muB": 0.0, "atoms": ["Co 0.00 0.00 0.00", "Nb 2.39 0.39 0.08", "Nb -2.39 0.41 -0.07", "Nb -0.88 -2.09 1.32", "Nb 0.87 -2.10 -1.32", "Nb 0.83 0.20 2.71", "Nb -0.82 0.20 -2.71", "Nb 0.47 2.58 1.31", "Nb -0.49 2.59 -1.31", "Nb 1.67 0.30 -2.52", "Nb -1.67 0.32 2.52", "Nb -1.82 -2.10 -1.32", "Nb 1.81 -2.11 1.33", "Nb 2.72 2.82 -1.29", "Nb -2.73 2.84 1.29"]}, "in_the_perfect_crystal": {"nearest_atoms": "14 Nb at 2.76–3.25 Å", "ang_off_its_site": 0.0, "host_atoms_that_moved_over_0.3_bonds": 0, "Lowdin_charge_e": 0.38, "moment_added_to_the_cell_muB": 0.0, "atoms": ["Co 0.00 0.00 0.00", "Nb 0.92 -2.25 -1.30", "Nb -0.92 2.25 1.30", "Nb -0.92 -2.25 1.30", "Nb 0.92 2.25 -1.30", "Nb -2.76 0.00 -0.01", "Nb 2.76 0.00 0.01", "Nb -0.92 0.00 -2.63", "Nb 0.92 0.00 2.63", "Nb -1.87 0.00 2.65", "Nb 1.87 0.00 -2.65", "Nb -1.87 -2.29 -1.34", "Nb -1.87 2.29 -1.34", "Nb 1.87 -2.29 1.34", "Nb 1.87 2.29 1.34"]}}, "run_times": ["PBEsol relaxation of the host alone in the dipole's cell, with a search for lower electronic states, in our DFT code (414 atoms): 116 s on one H200.", "a search of a defect's sites and shapes, with the learned potential PET-OMat, 2 runs (216 to 414 atoms): 53 to 118 s each on 16 vCPUs (Intel Xeon).", "PBEsol relaxation of the defect in the dipole's cell, with a search for lower electronic states, in our DFT code, 6 runs (414 atoms): 77 to 93 s each on one H100.", "PBEsol single point of the host alone in the dipole's cell, on a finer mesh, in our DFT code (414 atoms): 38 s on one H200.", "PBEsol single point of the defect in the dipole's cell, on a finer mesh, in our DFT code, 3 runs (414 atoms): 40 to 41 s each on one H100.", "r²SCAN single point of the defect in the dipole's cell, with a search for lower electronic states, in our DFT code (414 atoms): 98 s on one H100.", "r²SCAN single point of the host alone in the dipole's cell, with a search for lower electronic states, in our DFT code (414 atoms): 129 s on one H200.", "RPBE single point of the defect in the dipole's cell, with a search for lower electronic states, in our DFT code (414 atoms): 61 s on one H100.", "RPBE single point of the host alone in the dipole's cell, with a search for lower electronic states, in our DFT code (414 atoms): 71 s on one H200.", "PBEsol relaxation of the host alone in the perfect supercell, with a search for lower electronic states, in our DFT code (216 atoms): 700 s on 16 vCPUs (AMD EPYC).", "PBEsol relaxation of the defect in the perfect supercell, with a search for lower electronic states, in our DFT code (216 atoms): 27 s on one H100.", "PBEsol single point of the host alone in the perfect supercell, on a finer mesh, in our DFT code (216 atoms): 21 s on one H100.", "PBEsol single point of the defect in the perfect supercell, on a finer mesh, in our DFT code (216 atoms): 23 s on one H100.", "r²SCAN single point of the defect in the perfect supercell, with a search for lower electronic states, in our DFT code (216 atoms): 27 s on one H100.", "r²SCAN single point of the host alone in the perfect supercell, with a search for lower electronic states, in our DFT code (216 atoms): 1,502 s on 16 vCPUs (AMD EPYC).", "RPBE single point of the defect in the perfect supercell, with a search for lower electronic states, in our DFT code (216 atoms): 33 s on one H100.", "RPBE single point of the host alone in the perfect supercell, with a search for lower electronic states, in our DFT code (216 atoms): 779 s on 16 vCPUs (AMD EPYC)."]}